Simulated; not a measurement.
{"series": "W clusters on monolayer h-BN", "what_changes": "the number of atoms", "about": "These values are gathered from the members' own records, and the series may have further members that aren't given here. A pair of members is compared in the methods that have both. The methods disagree on it if two put it in opposite orders, each by more than any stated margin, and it's otherwise too close to tell if one is within that margin. Signs are counted likewise. A percentage is null where the mean size is within the margin. Agreement between methods doesn't show that they're right.", "quantities": [{"quantity": "binding of the last atom, against a lone adatom, in eV", "methods_and_checks": ["Slab DFT in our DFT code, on the lowest flat and heaped clusters that a search with learned potentials and DFT found. Each semilocal method relaxed those, and any hybrid's or VASP's values are single points. A positive binding is a gain. One that breaks or much stretches a bond of the slab counts as reacted, and is used only where no other was found, or where most clusters react. A cluster is heaped if an atom sits on top of others, or stands over 1.2 Å above one and clearly further from the slab, so an upright one counts. Any other is called flat, and can be tilted, puckered or even three-dimensional. Either may be a saddle. This method missed our own marks against measurements. In r²SCAN+rVV10, dimers' binding on metals had a median error of 47% (0.09 eV; always guessing the measured median gives 34%), too strong in 6 of 14, with the right sign in 10 of 11 changes over 0.1 eV. Lone atoms' binding, nearly all on metals, had a median error of 26% (0.53 eV; always guessing the measured median gives 15%), too strong in 21 of 26, with the right sign in 48 of 62 changes over 0.1 eV. Whether the flat cluster of six is the lower gave the observed wetting in 50 of 59 pairs, and wrongly said 'wets' in 9 and 'does not wet' in 0, while guessing that metals alone are wetted gets 50. No nitride, silica or passivated face was among these. The search can miss a form's lowest cluster, and the slab, its mesh or a sheet's cell can be too small. A search of twice the effort from another seed, on 25 random pairs whose surface mostly stays intact, ended over 0.1 eV lower for 8 of 129 structures and as much higher for 1 (by at most 1.2 eV, or 11% of that one's binding against free atoms). It found 6 forms that the first hadn't, and missed 3. With a denser mesh (and a metal one layer thicker) or a wider sheet, the binding per atom of 12 clusters of four against free atoms moved by at most 0.09 eV (2%). Heaped less flat moved by at most 0.11 eV (10% of its mean size), but for one case whose new search missed the lowest heap, by 2.0 eV."], "members": [{"member": "2 atoms", "note": "Its flat form's atoms differ in height by 1.0 Å, so that form isn't a level layer.", "r²SCAN+rVV10": 3.85, "PBEsol": 5.51, "rev-vdW-DF2": 5.25, "HSE06+D3(BJ)": 3.47}, {"member": "3 atoms", "r²SCAN+rVV10": 5.02, "PBEsol": 6.27, "rev-vdW-DF2": 5.56}, {"member": "4 atoms", "note": "Its flat form's atoms differ in height by 0.9 Å, so that form isn't a level layer.", "r²SCAN+rVV10": 4.54, "PBEsol": 5.41, "rev-vdW-DF2": 5.45}, {"member": "5 atoms", "r²SCAN+rVV10": 5.89, "PBEsol": 6.93, "rev-vdW-DF2": 6.6}, {"member": "6 atoms", "note": "In rev-vdW-DF2 a structure is from another search. Its own record lists doubts.", "r²SCAN+rVV10": 6.0, "PBEsol": 7.01, "rev-vdW-DF2": 6.4}], "agreement": {"margin": 0.05, "all methods": {"on_each_member's_sign": {"agree": 5, "disagree": 0}, "on_each_pair's_order": {"agree": 8, "disagree": 2}}, "PBEsol against r²SCAN+rVV10": {"on_each_member's_sign": {"agree": 5, "disagree": 0}, "on_each_pair's_order": {"agree": 9, "disagree": 1}, "mean_difference": 1.17, "mean_absolute_difference_as_percent_of_the_mean_size": 23.0, "mean_absolute_difference_in_changes_between_members_as_percent_of_their_mean_size": 32.2}, "rev-vdW-DF2 against r²SCAN+rVV10": {"on_each_member's_sign": {"agree": 5, "disagree": 0}, "on_each_pair's_order": {"agree": 9, "disagree": 1}, "mean_difference": 0.792, "mean_absolute_difference_as_percent_of_the_mean_size": 15.7, "mean_absolute_difference_in_changes_between_members_as_percent_of_their_mean_size": 41.9}}}, {"quantity": "energy per atom over the bulk metal, in eV", "methods_and_checks": ["Slab DFT in our DFT code, on the lowest flat and heaped clusters that a search with learned potentials and DFT found. Each semilocal method relaxed those, and any hybrid's or VASP's values are single points. A positive binding is a gain. One that breaks or much stretches a bond of the slab counts as reacted, and is used only where no other was found, or where most clusters react. A cluster is heaped if an atom sits on top of others, or stands over 1.2 Å above one and clearly further from the slab, so an upright one counts. Any other is called flat, and can be tilted, puckered or even three-dimensional. Either may be a saddle. This method missed our own marks against measurements. In r²SCAN+rVV10, dimers' binding on metals had a median error of 47% (0.09 eV; always guessing the measured median gives 34%), too strong in 6 of 14, with the right sign in 10 of 11 changes over 0.1 eV. Lone atoms' binding, nearly all on metals, had a median error of 26% (0.53 eV; always guessing the measured median gives 15%), too strong in 21 of 26, with the right sign in 48 of 62 changes over 0.1 eV. Whether the flat cluster of six is the lower gave the observed wetting in 50 of 59 pairs, and wrongly said 'wets' in 9 and 'does not wet' in 0, while guessing that metals alone are wetted gets 50. No nitride, silica or passivated face was among these. The search can miss a form's lowest cluster, and the slab, its mesh or a sheet's cell can be too small. A search of twice the effort from another seed, on 25 random pairs whose surface mostly stays intact, ended over 0.1 eV lower for 8 of 129 structures and as much higher for 1 (by at most 1.2 eV, or 11% of that one's binding against free atoms). It found 6 forms that the first hadn't, and missed 3. With a denser mesh (and a metal one layer thicker) or a wider sheet, the binding per atom of 12 clusters of four against free atoms moved by at most 0.09 eV (2%). Heaped less flat moved by at most 0.11 eV (10% of its mean size), but for one case whose new search missed the lowest heap, by 2.0 eV."], "members": [{"member": "2 atoms", "note": "Its flat form's atoms differ in height by 1.0 Å, so that form isn't a level layer.", "r²SCAN+rVV10": 6.09, "PBEsol": 6.07, "rev-vdW-DF2": 5.76}, {"member": "3 atoms", "r²SCAN+rVV10": 5.06, "PBEsol": 4.9, "rev-vdW-DF2": 4.78}, {"member": "4 atoms", "note": "Its flat form's atoms differ in height by 0.9 Å, so that form isn't a level layer.", "r²SCAN+rVV10": 4.66, "PBEsol": 4.52, "rev-vdW-DF2": 4.32}, {"member": "5 atoms", "r²SCAN+rVV10": 4.15, "PBEsol": 4.0, "rev-vdW-DF2": 3.81}, {"member": "6 atoms", "note": "In rev-vdW-DF2 a structure is from another search. Its own record lists doubts.", "r²SCAN+rVV10": 3.8, "PBEsol": 3.63, "rev-vdW-DF2": 3.5}], "agreement": {"margin": 0.04, "all methods": {"on_each_member's_sign": {"agree": 5, "disagree": 0}, "on_each_pair's_order": {"agree": 10, "disagree": 0}}, "PBEsol against r²SCAN+rVV10": {"on_each_member's_sign": {"agree": 5, "disagree": 0}, "on_each_pair's_order": {"agree": 10, "disagree": 0}, "mean_difference": -0.128, "mean_absolute_difference_as_percent_of_the_mean_size": 2.7, "mean_absolute_difference_in_changes_between_members_as_percent_of_their_mean_size": 5.8}, "rev-vdW-DF2 against r²SCAN+rVV10": {"on_each_member's_sign": {"agree": 5, "disagree": 0}, "on_each_pair's_order": {"agree": 10, "disagree": 0}, "mean_difference": -0.318, "mean_absolute_difference_as_percent_of_the_mean_size": 6.7, "mean_absolute_difference_in_changes_between_members_as_percent_of_their_mean_size": 2.9}}}, {"quantity": "heaped less flat, for the whole cluster (positive if flat is lower), in eV", "methods_and_checks": ["Slab DFT in our DFT code, on the lowest flat and heaped clusters that a search with learned potentials and DFT found. Each semilocal method relaxed those, and any hybrid's or VASP's values are single points. A positive binding is a gain. One that breaks or much stretches a bond of the slab counts as reacted, and is used only where no other was found, or where most clusters react. A cluster is heaped if an atom sits on top of others, or stands over 1.2 Å above one and clearly further from the slab, so an upright one counts. Any other is called flat, and can be tilted, puckered or even three-dimensional. Either may be a saddle. This method missed our own marks against measurements. In r²SCAN+rVV10, dimers' binding on metals had a median error of 47% (0.09 eV; always guessing the measured median gives 34%), too strong in 6 of 14, with the right sign in 10 of 11 changes over 0.1 eV. Lone atoms' binding, nearly all on metals, had a median error of 26% (0.53 eV; always guessing the measured median gives 15%), too strong in 21 of 26, with the right sign in 48 of 62 changes over 0.1 eV. Whether the flat cluster of six is the lower gave the observed wetting in 50 of 59 pairs, and wrongly said 'wets' in 9 and 'does not wet' in 0, while guessing that metals alone are wetted gets 50. No nitride, silica or passivated face was among these. The search can miss a form's lowest cluster, and the slab, its mesh or a sheet's cell can be too small. A search of twice the effort from another seed, on 25 random pairs whose surface mostly stays intact, ended over 0.1 eV lower for 8 of 129 structures and as much higher for 1 (by at most 1.2 eV, or 11% of that one's binding against free atoms). It found 6 forms that the first hadn't, and missed 3. With a denser mesh (and a metal one layer thicker) or a wider sheet, the binding per atom of 12 clusters of four against free atoms moved by at most 0.09 eV (2%). Heaped less flat moved by at most 0.11 eV (10% of its mean size), but for one case whose new search missed the lowest heap, by 2.0 eV."], "members": [{"member": "3 atoms", "r²SCAN+rVV10": 0.66}, {"member": "4 atoms", "note": "Its flat form's atoms differ in height by 0.9 Å, so that form isn't a level layer.", "r²SCAN+rVV10": -0.03, "PBEsol": -0.09, "HSE06+D3(BJ)": 0.13, "r²SCAN+rVV10 in VASP": -0.05}, {"member": "5 atoms", "r²SCAN+rVV10": -2.13, "PBEsol": -1.86, "rev-vdW-DF2": -2.26}, {"member": "6 atoms", "note": "In rev-vdW-DF2 a structure is from another search. Its own record lists doubts.", "r²SCAN+rVV10": -3.41, "PBEsol": -3.35, "rev-vdW-DF2": -3.43, "HSE06+D3(BJ)": -3.09}], "agreement": {"margin": 0.05, "all methods": {"on_each_member's_sign": {"agree": 2, "disagree": 1}, "on_each_pair's_order": {"agree": 3, "disagree": 0}}, "PBEsol against r²SCAN+rVV10": {"on_each_member's_sign": {"agree": 2, "disagree": 0, "too_close_to_tell": 1}, "on_each_pair's_order": {"agree": 3, "disagree": 0}, "mean_difference": 0.09, "mean_absolute_difference_as_percent_of_the_mean_size": 7.0, "mean_absolute_difference_in_changes_between_members_as_percent_of_their_mean_size": 9.8}, "HSE06+D3(BJ) against r²SCAN+rVV10": {"on_each_member's_sign": {"agree": 1, "disagree": 0, "too_close_to_tell": 1}, "on_each_pair's_order": {"agree": 1, "disagree": 0}, "mean_difference": 0.24, "mean_absolute_difference_as_percent_of_the_mean_size": 14.0, "mean_absolute_difference_in_changes_between_members_as_percent_of_their_mean_size": 4.7}, "rev-vdW-DF2 against r²SCAN+rVV10": {"on_each_member's_sign": {"agree": 2, "disagree": 0}, "on_each_pair's_order": {"agree": 1, "disagree": 0}, "mean_difference": -0.075, "mean_absolute_difference_as_percent_of_the_mean_size": 2.7, "mean_absolute_difference_in_changes_between_members_as_percent_of_their_mean_size": 8.6}}}]}